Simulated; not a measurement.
{"formula": "Al(NH3)3Cl3", "space_group": "P-1", "property": "effective masses", "method": {"name": "r²SCAN+rVV10 without spin–orbit coupling or phonons, as the bare bands' conductivity masses, averaged over each edge's carriers at 300 K", "program": "The DFT code and BoltzTraP2 26.3.1"}, "notes": ["A carrier's mass is the harmonic mean over directions.", "The distance to the next band is the least at one k-point, among the states within 0.1 eV of the edge.", "Coordinates of k are in the reciprocal axes of the conventional cell.", "The remaining notes are on the crystal's structure and ground state.", "In a crystal of molecules, the gap in r²SCAN+rVV10 was typically 35 to 45% narrower than by G₀W₀ in our tests."], "caution": "Some of these results are doubtful; see the notes after them.", "values": {"electron_mass_mₑ": 0.42, "electron_masses_by_direction_mₑ": {"at 9° from the normal to the ac plane": 0.41, "at 18° from a": 0.42, "at 16° from the normal to the ab plane": 0.43}, "electron_density_of_states_mass_mₑ": 0.41, "effective_density_of_conduction_states_at_300_K_per_cm3": 6.7e+18, "conduction_bottom_at": "Γ", "distance_to_the_next_conduction_band_eV": 1.17, "hole_mass_mₑ": 6.1, "hole_masses_by_direction_mₑ": {"at 26° from [01−1]": 3.0, "at 15° from [1−1−1]": 7.7, "at 26° from [111]": 30}, "hole_density_of_states_mass_mₑ": 6.5, "effective_density_of_valence_states_at_300_K_per_cm3": 4.1e+20, "valence_top_at": "zone-boundary point k = (0.5, 0, 0)", "distance_to_the_next_valence_band_eV": 0.16}, "structure": {"cell": {"a": 5.675, "b": 6.457, "c": 9.38, "alpha": 86.32, "beta": 87.11, "gamma": 84.48}, "sites": [["Al", "1a", 0, 0, 0], ["Al", "1h", 0.5, 0.5, 0.5], ["N", "2i", 0.1777, 0.9899, 0.8076], ["N", "2i", 0.2068, 0.7503, 0.0736], ["N", "2i", 0.2721, 0.3253, 0.4243], ["H", "2i", 0.0702, 0.0417, 0.7262], ["H", "2i", 0.1105, 0.332, 0.4778], ["H", "2i", 0.1455, 0.6101, 0.0591], ["H", "2i", 0.2419, 0.8415, 0.7846], ["H", "2i", 0.2326, 0.7521, 0.1808], ["H", "2i", 0.24, 0.3594, 0.3189], ["H", "2i", 0.316, 0.0803, 0.7984], ["H", "2i", 0.3325, 0.1708, 0.4304], ["H", "2i", 0.3739, 0.7439, 0.0264], ["Cl", "2i", 0.2578, 0.8049, 0.4273], ["Cl", "2i", 0.2636, 0.2139, 0.0855], ["Cl", "2i", 0.2938, 0.4893, 0.722]], "relaxed_in": "r²SCAN+rVV10", "starting_structure": "a guess, made by putting other elements into another crystal's structure, and relaxing or resizing it with learned potentials"}, "ground_state": {"method": "r²SCAN+rVV10", "program": "dft", "energy_above_hull_meV_per_atom": 0, "magnetic_order": "none"}, "notes_on_the_results": {"on_the_method": {"known_error": "We have no test on crystals of molecules or on bands as narrow as its holes', whose masses depend strongly on the functional, and whose real carriers often hop as small polarons."}}, "run_times": {"this_property": ["r²SCAN+rVV10 single point with band energies, 5 runs (32 atoms, 32 k-points): from 11 s (bands at 266 k-points) to 27 s (bands at 320 k-points) on 16 vCPUs (Intel Xeon), summing to 91 s.", "BoltzTraP2, band interpolation and Boltzmann transport (32 atoms, 5 bands, 619 irreducible k-points): 10 s on 4 vCPUs (Intel Xeon).", "Together these used 25 vCPU-minutes."]}}